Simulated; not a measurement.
{"series": "Paramagnetic pairs with Nb on a site of Zr in monoclinic ZrO₂, at the charge +1", "what_changes": "its partner (a small v is a vacancy)", "about": "These values are gathered from the members' own records, and the series may have further members that aren't given here. A pair of members is compared in the methods that have both. The methods disagree on it if two put it in opposite orders, each by more than any stated margin, and it's otherwise too close to tell if one is within that margin. Signs are counted likewise. A percentage is null where the mean size is within the margin. Agreement between methods doesn't show that they're right.", "quantities": [{"quantity": "the principal hyperfine coupling of ¹⁷O, for the shell and along the axis where it's largest in HSE06, in MHz", "methods_and_checks": ["These are calculated by DFT in VASP, in HSE06, a dielectric-dependent PBE0, r²SCAN and PBEsol, all at HSE06's static structure, with no spin–orbit coupling. Even in the hybrids, a small isotropic part can be off by tens of per cent or more for that reason, as each record's tests on radicals show. Each cell has one k-point. For the same spin density a coupling goes as 1/S. Against measured couplings, HSE06's median error in size was 7% for nuclei other than transition-metal guests' own, which passed our check, and 39% for those, which missed it: d³ and d⁵ ions were too small, and the d⁷ and d⁸ ions of Co, Ni and Cu too large."], "members": [{"member": "Cl_O, S = 1/2", "note": "on site 2 of O's 2 kinds (3 Zr at a mean 2.09 Å in the crystal); a small coupling of Zr is rough; the PAW file's error in its metal's a is large", "HSE06": -17.6, "DD-PBE0": -17.4, "r²SCAN": -22.0, "PBEsol": -16.0}, {"member": "F_O, S = 1/2", "note": "on site 2 of O's 2 kinds (3 Zr at a mean 2.09 Å in the crystal); a small coupling of Zr is rough; the PAW file's error in its metal's a is large", "HSE06": -8.75, "DD-PBE0": -8.8, "r²SCAN": -12.0, "PBEsol": -8.53}, {"member": "F_i, S = 1/2", "note": "a small coupling of Zr is rough; perhaps not the lowest state", "HSE06": -297.0, "DD-PBE0": -287.0, "r²SCAN": -325.0, "PBEsol": -231.0}, {"member": "Ga_Zr, S = 1/2", "note": "a small coupling of Zr is rough; perhaps not the lowest state", "HSE06": -308.0, "DD-PBE0": -300.0, "r²SCAN": -333.0, "PBEsol": -200.0}, {"member": "H_i, S = 1/2", "note": "a small coupling of Zr is rough; the PAW file's error in its metal's a is large", "HSE06": -13.9, "DD-PBE0": -13.8, "r²SCAN": -18.0, "PBEsol": -12.8}, {"member": "La_Zr, S = 1/2", "note": "a small coupling of Zr is rough; perhaps not the lowest state", "HSE06": -229.0, "DD-PBE0": -222.0, "r²SCAN": -241.0, "PBEsol": -182.0}, {"member": "N_O, S = 1/2", "note": "on site 2 of O's 2 kinds (3 Zr at a mean 2.09 Å in the crystal); a small coupling of Zr is rough; never the lowest charge", "HSE06": -37.2, "DD-PBE0": -37.0, "r²SCAN": -41.6, "PBEsol": -36.9}, {"member": "Sc_Zr, S = 1/2", "note": "a small coupling of Zr is rough; perhaps not the lowest state", "HSE06": -290.0, "DD-PBE0": -279.0, "r²SCAN": -299.0, "PBEsol": -175.0}, {"member": "Y_Zr, S = 1/2", "note": "a small coupling of Zr is rough", "HSE06": -287.0, "DD-PBE0": -275.0, "r²SCAN": -287.0, "PBEsol": -161.0}], "agreement": {"margin": 1.0, "all methods": {"on_each_member's_sign": {"agree": 9, "disagree": 0}, "on_each_pair's_order": {"agree": 33, "disagree": 3}}, "DD-PBE0 against HSE06": {"on_each_member's_sign": {"agree": 9, "disagree": 0}, "on_each_pair's_order": {"agree": 36, "disagree": 0}, "mean_difference": 5.38, "mean_absolute_difference_as_percent_of_the_mean_size": 3.3, "mean_absolute_difference_in_changes_between_members_as_percent_of_their_mean_size": 3.8}, "r²SCAN against HSE06": {"on_each_member's_sign": {"agree": 9, "disagree": 0}, "on_each_pair's_order": {"agree": 36, "disagree": 0}, "mean_difference": -10.0, "mean_absolute_difference_as_percent_of_the_mean_size": 6.1, "mean_absolute_difference_in_changes_between_members_as_percent_of_their_mean_size": 7.0}, "PBEsol against HSE06": {"on_each_member's_sign": {"agree": 9, "disagree": 0}, "on_each_pair's_order": {"agree": 33, "disagree": 3}, "mean_difference": 51.7, "mean_absolute_difference_as_percent_of_the_mean_size": 31.3, "mean_absolute_difference_in_changes_between_members_as_percent_of_their_mean_size": 39.6}}}, {"quantity": "the principal hyperfine coupling of ⁹¹Zr, for the shell and along the axis where it's largest in HSE06, in MHz", "methods_and_checks": ["These are calculated by DFT in VASP, in HSE06, a dielectric-dependent PBE0, r²SCAN and PBEsol, all at HSE06's static structure, with no spin–orbit coupling. Even in the hybrids, a small isotropic part can be off by tens of per cent or more for that reason, as each record's tests on radicals show. Each cell has one k-point. For the same spin density a coupling goes as 1/S. Against measured couplings, HSE06's median error in size was 7% for nuclei other than transition-metal guests' own, which passed our check, and 39% for those, which missed it: d³ and d⁵ ions were too small, and the d⁷ and d⁸ ions of Co, Ni and Cu too large."], "members": [{"member": "Cl_O, S = 1/2", "note": "on site 2 of O's 2 kinds (3 Zr at a mean 2.09 Å in the crystal); a small coupling of Zr is rough; the PAW file's error in its metal's a is large", "HSE06": -12.9, "DD-PBE0": -13.0, "r²SCAN": -11.3, "PBEsol": -14.0}, {"member": "F_O, S = 1/2", "note": "on site 2 of O's 2 kinds (3 Zr at a mean 2.09 Å in the crystal); a small coupling of Zr is rough; the PAW file's error in its metal's a is large", "HSE06": -11.8, "DD-PBE0": -12.3, "r²SCAN": -10.9, "PBEsol": -15.0}, {"member": "F_i, S = 1/2", "note": "a small coupling of Zr is rough; perhaps not the lowest state", "HSE06": -13.7, "DD-PBE0": -14.5, "r²SCAN": -15.0, "PBEsol": -15.8}, {"member": "Ga_Zr, S = 1/2", "note": "a small coupling of Zr is rough; perhaps not the lowest state", "HSE06": 10.8, "DD-PBE0": 10.2, "r²SCAN": 10.6, "PBEsol": 9.61}, {"member": "H_i, S = 1/2", "note": "a small coupling of Zr is rough; the PAW file's error in its metal's a is large", "HSE06": -11.4, "DD-PBE0": -11.8, "r²SCAN": -10.4, "PBEsol": -13.1}, {"member": "La_Zr, S = 1/2", "note": "a small coupling of Zr is rough; perhaps not the lowest state", "HSE06": 18.1, "DD-PBE0": 16.7, "r²SCAN": 14.3, "PBEsol": 12.0}, {"member": "N_O, S = 1/2", "note": "on site 2 of O's 2 kinds (3 Zr at a mean 2.09 Å in the crystal); a small coupling of Zr is rough; never the lowest charge", "HSE06": 12.9, "DD-PBE0": 12.6, "r²SCAN": 13.7, "PBEsol": 10.6}, {"member": "Sc_Zr, S = 1/2", "note": "a small coupling of Zr is rough; perhaps not the lowest state", "HSE06": 11.6, "DD-PBE0": 10.6, "r²SCAN": 10.3, "PBEsol": 7.48}, {"member": "Y_Zr, S = 1/2", "note": "a small coupling of Zr is rough", "HSE06": 11.9, "DD-PBE0": 11.2, "r²SCAN": 10.1, "PBEsol": 7.59}], "agreement": {"margin": 1.0, "all methods": {"on_each_member's_sign": {"agree": 9, "disagree": 0}, "on_each_pair's_order": {"agree": 25, "disagree": 1, "too_close_to_tell": 10}}, "DD-PBE0 against HSE06": {"on_each_member's_sign": {"agree": 9, "disagree": 0}, "on_each_pair's_order": {"agree": 29, "disagree": 0, "too_close_to_tell": 7}, "mean_difference": -0.644, "mean_absolute_difference_as_percent_of_the_mean_size": 5.0, "mean_absolute_difference_in_changes_between_members_as_percent_of_their_mean_size": 3.0}, "r²SCAN against HSE06": {"on_each_member's_sign": {"agree": 9, "disagree": 0}, "on_each_pair's_order": {"agree": 27, "disagree": 0, "too_close_to_tell": 9}, "mean_difference": -0.456, "mean_absolute_difference_as_percent_of_the_mean_size": 11.0, "mean_absolute_difference_in_changes_between_members_as_percent_of_their_mean_size": 13.3}, "PBEsol against HSE06": {"on_each_member's_sign": {"agree": 9, "disagree": 0}, "on_each_pair's_order": {"agree": 26, "disagree": 1, "too_close_to_tell": 9}, "mean_difference": -2.9, "mean_absolute_difference_as_percent_of_the_mean_size": 22.7, "mean_absolute_difference_in_changes_between_members_as_percent_of_their_mean_size": 12.8}}}]}